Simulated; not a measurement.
{"property": "nucleation of a metal on a surface: a small cluster, flat against heaped", "metal": "Bi", "atoms": 3, "substrate": "monolayer 1T-PtSe₂", "series": ["Bi clusters on monolayer 1T-PtSe₂, by the number of atoms", "Clusters of 3 atoms on monolayer 1T-PtSe₂, by the metal", "Clusters of 3 Bi atoms, by the substrate"], "slab": "It's one free-standing layer. Its cell has 48 atoms.", "method": "Plane-wave PAW DFT, with a dipole correction, a 2×2 k-mesh and 0.03 eV of Gaussian smearing, from which the energies are extrapolated to none. r²SCAN+rVV10 (cutoff 570 eV) chose the structures. PBEsol (420 eV) and rev-vdW-DF2 (420 eV) relaxed those again wherever they give a value, with no wider search. Each of these has its own lattice constant. In the DFT code each final energy had a search for lower electronic states with collinear spins, which doesn't try every magnetic order. There is no spin–orbit, zero-point or thermal term, and no vibrations were calculated. The free atom is in each method's lowest state, which needn't be the real atom's.", "search": "The learned potentials PET-MAD-S v1.6.0 and PET-OMat-S v1.0.0 (with D3) and a third one relaxed 370 random, grown and altered starts, and any that split or came within 4.3 Å of its periodic image was dropped. r²SCAN+rVV10 at 450 eV on a 1×1 k-mesh shifted off Γ began to relax 12 of their low structures, and went on with 8, of which 3 had the full settings. A potential also chose some of the relaxations' steps, but every structure here ends on DFT's own forces (at most 0.06 eV/Å, or 0.08 in the other relaxed methods).", "definitions": "A cluster is heaped if an atom sits on top of others, or stands over 1.2 Å above one and clearly further from the slab, so an upright one counts. Any other is called flat, and can be tilted, puckered or even three-dimensional. Either may be a saddle. One under which a bond of the slab has parted counts apart, as reacted. Reactions, alloying and defects weren't searched for. But for their difference, the energies are of the lower of flat and heaped, and a positive binding is a gain.", "known_errors": "This method missed our own marks against measurements. In r²SCAN+rVV10, dimers' binding on metals had a median error of 47% (0.09 eV; always guessing the measured median gives 34%), too strong in 6 of 14, with the right sign in 10 of 11 changes over 0.1 eV. Lone atoms' binding, nearly all on metals, had a median error of 26% (0.53 eV; always guessing the measured median gives 15%), too strong in 21 of 26, with the right sign in 48 of 62 changes over 0.1 eV. Whether the flat cluster of six is the lower gave the observed wetting in 50 of 59 pairs, and wrongly said 'wets' in 9 and 'does not wet' in 0, while guessing that metals alone are wetted gets 50. No nitride, silica or passivated face was among these. A search of twice the effort from another seed, on 25 random pairs of this sort, ended over 0.1 eV lower for 8 of 129 structures and as much higher for 1 (by at most 1.2 eV, or 11% of that one's binding against free atoms). It found 6 forms that the first hadn't, and missed 3. With a denser mesh (and a metal one layer thicker) or a wider sheet, the binding per atom of 12 clusters of four against free atoms moved by at most 0.09 eV (2%). Heaped less flat moved by at most 0.11 eV (10% of its mean size), but for one case whose new search missed the lowest heap, by 2.0 eV.", "energies_eV": {"heaped less flat, for the whole cluster (positive if flat is lower)": {"r²SCAN+rVV10": 0.86, "PBEsol": 0.81, "rev-vdW-DF2": 0.82}, "binding per atom, against lone adatoms": {"r²SCAN+rVV10": 1.18, "PBEsol": 1.33, "rev-vdW-DF2": 1.28}, "binding of the last atom, against a lone adatom": {"r²SCAN+rVV10": 1.9, "PBEsol": 2.0, "rev-vdW-DF2": 1.93}, "binding per atom, against free atoms": {"r²SCAN+rVV10": 1.81, "PBEsol": 2.21, "rev-vdW-DF2": 2.14}}, "agreement_on_the_sign": {"heaped less flat, for the whole cluster (positive if flat is lower)": "all 3 methods agree", "binding per atom, against lone adatoms": "all 3 methods agree"}, "structures_in_r²SCAN+rVV10": {"surface_cell_ang": [[14.74, 0.0], [7.37, 12.76]], "flat": {"shape": "planar", "raised_atoms": 0, "distances_between_neighbours_ang": [2.89, 2.91, 2.96], "each_atom's_nearest_in_the_slab_ang": ["Se 3.08", "Se 2.91", "Se 3.21"], "heights_over_the_clean_slab's_highest_atom_but_H_ang": [2.83, 2.86, 3.07], "largest_move_of_a_slab_atom_but_H_ang": 0.08, "bader_charge_e": 0.5, "atoms'_Hirshfeld_moments_muB": [0.2, 0.0, 0.0], "moment_of_the_cell_muB": 0.5, "work_function_eV": 4.16, "binding_within_the_cluster_lifted_off_and_frozen_eV": 4.37, "binding_of_that_frozen_cluster_to_the_slab_eV": 1.05, "distance_to_its_periodic_image_ang": 12.1, "atoms_from_its_middle_ang": ["Bi 1.05 1.34 -0.09", "Bi -1.68 0.20 -0.06", "Bi 0.63 -1.53 0.15"], "nearest_slab_atoms_ang": ["Se -1.52 0.66 -2.93", "Se 2.21 0.70 -2.87", "Se 0.37 -2.56 -2.88"]}, "heaped": {"shape": "planar", "raised_atoms": 1, "distances_between_neighbours_ang": [2.84, 2.84], "each_atom's_nearest_in_the_slab_ang": ["Se 2.71", "Se 4.36", "Se 2.78"], "heights_over_the_clean_slab's_highest_atom_but_H_ang": [2.51, 3.96, 2.45], "largest_move_of_a_slab_atom_but_H_ang": 0.11, "bader_charge_e": 0.47, "atoms'_Hirshfeld_moments_muB": [0.1, 0.0, 0.3], "moment_of_the_cell_muB": 1.0, "highest_filled_and_lowest_empty_level_on_the_mesh_from_the_vacuum_eV": [-4.49, -4.39], "binding_within_the_cluster_lifted_off_and_frozen_eV": 3.37, "binding_of_that_frozen_cluster_to_the_slab_eV": 1.19, "distance_to_its_periodic_image_ang": 10.0, "atoms_from_its_middle_ang": ["Bi 0.81 -2.29 -0.46", "Bi 0.13 0.06 0.99", "Bi -0.93 2.22 -0.53"], "nearest_slab_atoms_ang": ["Se -0.09 -2.08 -3.01", "Se -1.91 1.14 -2.89", "Se -0.10 4.32 -2.96"]}}, "lone_adatom": {"binding_against_the_free_atom_eV": {"r²SCAN+rVV10": 0.62, "PBEsol": 0.88, "rev-vdW-DF2": 0.86}, "in_r²SCAN+rVV10": {"each_atom's_nearest_in_the_slab_ang": ["Se 3.07, Se 3.07, Se 3.10"], "heights_over_the_clean_slab's_highest_atom_but_H_ang": [2.29], "largest_move_of_a_slab_atom_but_H_ang": 0.05, "bader_charge_e": 0.34, "atoms'_Hirshfeld_moments_muB": [1.8], "moment_of_the_cell_muB": 3.0, "highest_filled_and_lowest_empty_level_on_the_mesh_from_the_vacuum_eV": [-4.98, -4.57]}}, "free_atom's_unpaired_electrons": {"r²SCAN+rVV10": 3.0, "PBEsol": 3.0, "rev-vdW-DF2": 3.0, "HSE06+D3(BJ)": 3.0}, "clean_slab_in_r²SCAN+rVV10": {"band_edges_from_the_vacuum_on_a_3x3_mesh_through_Gamma_eV": [-5.95, -4.36]}, "other_runs": "Those of the lone adatom, the clean slab and the other references are in this pair's record of two atoms, and each smaller cluster's in its own.", "run_times": ["relaxations with a learned potential, and not DFT, 4 runs (51 atoms): 1 to 11 s each on one shared H100.", "search for a cluster's structures on the learned potential PET-MAD-S v1.6.0 (51 atoms): 249 s on 8 vCPUs (AMD EPYC).", "search for a cluster's structures on the learned potential PET-OMat-S v1.0.0 (51 atoms): 220 s on 8 vCPUs (AMD EPYC).", "r²SCAN+rVV10 points of a first look at a cluster, in the DFT code, 6 runs (51 atoms): 12 to 15 s each on one H100.", "r²SCAN+rVV10 points of a first look at a cluster (first steps chosen on PET-MAD-S v1.6.0, corrected to them), in the DFT code, 3 runs (51 atoms): 19 s each on one H100.", "r²SCAN+rVV10 points of a first look at a cluster (first steps chosen on PET-OMat-S v1.0.0, corrected to them), in the DFT code, 3 runs (51 atoms): 18 to 19 s each on one H100.", "r²SCAN+rVV10 points that relax a cluster, in the DFT code, 4 runs (51 atoms): 13 to 36 s each on one H100.", "r²SCAN+rVV10 points that relax a cluster (first steps chosen on PET-OMat-S v1.0.0, corrected to them), in the DFT code, 2 runs (51 atoms): 17 to 20 s each on one H100.", "r²SCAN+rVV10 points that relax a cluster (first steps chosen on PET-MAD-S v1.6.0, corrected to them), in the DFT code (51 atoms): 28 s on one H100.", "r²SCAN+rVV10 points that relax a cluster, with the search for lower states, in the DFT code, 2 runs (51 atoms): 44 to 51 s each on one H100.", "r²SCAN+rVV10 points that relax a cluster, with the search for lower states (first steps chosen on PET-MAD-S v1.6.0, corrected to them), in the DFT code (51 atoms): 41 s on one H100.", "PBEsol points that relax a cluster, with the search for lower states, in the DFT code (51 atoms): 28 s on one H100.", "rev-vdW-DF2 points that relax a cluster, with the search for lower states, in the DFT code (51 atoms): 23 s on one H100.", "r²SCAN+rVV10 single points of a cluster lifted off its slab, with the search for lower states, in the DFT code, 2 runs (3 atoms): 10 to 12 s each on one H100.", "PBEsol points that relax a cluster, with the search for lower states (first steps chosen on PET-MAD-S v1.6.0, corrected to them), in the DFT code (51 atoms): 37 s on one H100.", "rev-vdW-DF2 points that relax a cluster, with the search for lower states (first steps chosen on PET-MAD-S v1.6.0, corrected to them), in the DFT code (51 atoms): 41 s on one H100."]}